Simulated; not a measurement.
{"material": "I-43m Li₃NbO₄(100) on P4/nmm TmOI(001)", "family": "junctions of semiconductors and insulators", "design": {"substrate": "TmOI", "film": "Li3NbO4", "fit": 1}, "method": "One abrupt interface between two stoichiometric slabs in vacuum, at 0 K, with the film strained to the substrate. Indices are on the axes of each space group's standard setting. Each crystal was relaxed beforehand in r²SCAN+rVV10 in VASP. The learned potential PET-MAD ranked its faces and endings, and with D3 chose the arrangement, and but for magnetic metals and some other magnets set the film's thinning and inner displacements and each slab's far face, which DFT holds as they are. r²SCAN+rVV10 in our DFT code (PAW, 480 eV, dipole correction) relaxed up to 6 Å on each side of the interface, and the same atoms of each slab alone, for up to three pairs of endings. The values are those of the pair with the highest work of separation less the cost of its two cuts, which is the potential's less what the bare slabs gain in DFT. Band edges are those of the unstrained bulk crystals in HSE06, plus any spin–orbit shift from r²SCAN in VASP, lined up by the atoms' potentials in each slab's middle, and followed to the interface along any field there.", "check_against_measurements": {"summary": "The valence offsets were compared with published measurements on 103 pairs, whatever face was measured, and the conduction offsets on 40, many of them derived from measured gaps. They were 0.91 and 0.93 eV off (root mean square). Half of the valence offsets were within 0.38 eV, but 19 missed by over 1 eV, and the worst by 3.9 eV. Sorted afterwards, those with a face that is said to be made neutral by a partly filled plane, or with a warning of a field, did no better than predicting no change, and those with a gap of over 6 eV were about 1.2 eV off. The work and the dipole are unchecked. About a fifth of the library was added after this comparison: most of its magnets, ordered alloys and semimetals, every crystal of over 24 atoms, and those with Pr, Nd or a noble gas.", "properties": {"valence offset": {"bar": "missed, with a mean error in a change of 0.92 eV, against a bar of 0.35 and 1.76 for predicting no change", "least_change_taken_as_resolved": "0.95 eV"}, "conduction offset": {"bar": "missed, with a mean error in a change of 0.70 eV, against a bar of 0.35 and 1.42 for predicting no change", "least_change_taken_as_resolved": "0.95 eV"}}}, "known_limit": "Where our DFT code holds a lanthanide's 4f shell in the core, it uses pslibrary's PAW files with an added f projector. That projector was set by agreement with VASP, so a repeat in VASP isn't wholly independent.", "warnings": ["The 4f electrons of Tm are held in the core, as for a trivalent atom, by pslibrary's PAW files with an added f projector that was set by agreement with VASP.", "Only those faces of Li₃NbO₄ that have small cells were tried, so it may have one of lower energy.", "Nothing tests how far the two crystals would react in time, or whether this interface could be grown. Other faces, endings or oxygen contents can give very different values."], "substrate": {"formula": "TmOI", "space_group": "P4/nmm", "lattice_lengths_A": [3.853, 3.853, 9.14], "face": "(001)", "cells_in_the_ending": 1, "outer_planes_before_relaxing": "I, Tm at 1.9 Å, O₂ at 3.0 Å", "on_the_relaxed_bare_face": "each element's outermost atom lies at a depth of 0.0 Å for I, 1.9 Å for Tm and 2.9 Å for O", "hse06_gap_eV": 4.01, "r2scan_rvv10_gap_without_spin_orbit_coupling_eV": 3.72, "spin_orbit_coupling_included": true, "bare_ionisation_energy_eV": 6.48, "bare_electron_affinity_eV": 2.47}, "film": {"formula": "Li3NbO4", "space_group": "I-43m", "lattice_lengths_A": [8.359, 8.359, 8.359], "face": "(100)", "cells_in_the_ending": 1, "outer_planes_before_relaxing": "Li₆Nb₂O₈, Li₆Nb₂O₈ at 2.3 Å", "on_the_relaxed_bare_face": "each element's outermost atom lies at a depth of 0.0 Å for O, 0.1 Å for Li and 0.3 Å for Nb", "note": "The lattice lengths are the unstrained crystal's, and the bare levels the strained film's.", "hse06_gap_eV": 5.48, "r2scan_rvv10_gap_without_spin_orbit_coupling_eV": 4.44, "spin_orbit_coupling_included": true, "bare_ionisation_energy_eV": 7.35, "bare_electron_affinity_eV": 1.86}, "fit": "1 cell of Li₃NbO₄(100) on 5 of TmOI(001), with [001] along [120], in 74.2 Å² and 220 atoms; the film is strained by +3.1% and +3.1% in the plane and −2.5% along its normal", "values": {"valence_offset_eV": -0.67, "conduction_offset_eV": 0.8, "work_of_separation_J_per_m2": 0.26, "shortest_distance_across_A": 3.49, "interface_dipole_eV": 0.19, "alignment": "straddling (type I), with the lower conduction edge in TmOI and the higher valence edge in TmOI"}, "standard_errors": {}, "definitions": {"valence_offset_eV": "The film's valence edge less the substrate's.", "conduction_offset_eV": "The film's conduction edge less the substrate's.", "work_of_separation_J_per_m2": "The energy to part the interface into two relaxed slabs, with the film still strained.", "shortest_distance_across_A": "The shortest distance between an atom of the substrate and one of the film.", "interface_dipole_eV": "How far joining raises the film's levels against the substrate's, from where a common vacuum level puts them."}, "search": ["the learned potential PET-MAD, with D3's dispersion, relaxed 32 placings, and has a work of separation of 0.33 J/m² for this one", "TmOI ends, before relaxing and in one cell of its face, in I, Tm at 1.9 Å, O₂ at 3.0 Å", "Li₃NbO₄ ends, before relaxing and in one cell of its face, in Li₆Nb₂O₈, Li₆Nb₂O₈ at 2.3 Å", "the potential has no spin, and was given Y in place of Tm"], "other_endings": [], "bonding": "shortest distance across 3.49 Å (O–I, the film's atom first); contacts within 1.17 times their covalent radii and 0.7 Å of both atoms' shortest: Nb–I 1.3 per nm² at 3.53 Å", "structure": {"cell_A": [[3.853, 7.705, 0.0], [-7.705, 3.853, 0.0], [0.0, 0.0, 50.4]], "symbols": "I Tm O O Tm I I Tm O O Tm I I Tm O O Tm I I Tm O O Tm I I Tm O O Tm I I Tm O O Tm I I Tm O O Tm I I Tm O O Tm I I Tm O O Tm I I Tm O O Tm I Li Li O O Li Li Li Li O O O O O O Nb Nb Nb Nb O O O O O O Li Li Li Li O O Li Li Li Li O O Li Li Li Li O O O O O O Nb Nb Nb Nb O O O O O O Li Li Li Li O O Li Li Li Li O O Li Li Li Li O O O O O O Nb Nb Nb Nb O O O O O O Li Li Li Li O O Li Li Li Li O O Li Li Li Li O O O O O O Nb Nb Nb Nb O O O O O O Li Li Li Li O O Li Li Li Li O O Li Li Li Li O O O O O O Nb Nb Nb Nb O O O O O O Li Li Li Li O O Li Li", "substrate_atoms": 60, "positions_from_the_learned_potential_A": [[-1.93, 3.85, 6.71], [-3.85, 5.78, 8.63], [-3.85, 3.85, 9.75], [-1.93, 5.78, 9.75], [-1.93, 3.85, 10.86], [-3.85, 5.78, 12.75], [-1.93, 3.85, 15.99], [-3.85, 5.78, 17.9], [-3.85, 3.85, 19.01], [-1.92, 5.78, 19.01], [-1.92, 3.85, 20.12], [-3.81, 5.74, 22.04], [-1.93, 7.7, 6.71], [-3.85, 9.63, 8.63], [-3.85, 7.7, 9.75], [-1.93, 9.63, 9.75], [-1.93, 7.71, 10.86], [-3.85, 9.63, 12.75], [-1.93, 7.71, 15.99], [-3.85, 9.63, 17.9], [-3.85, 7.7, 19.02], [-1.92, 9.63, 19.02], [-1.92, 7.71, 20.12], [-3.87, 9.62, 22.05], [-5.78, 3.85, 6.71], [0.0, 1.92, 8.63], [-3.85, 11.56, 9.75], [-5.78, 5.78, 9.75], [-5.78, 3.85, 10.86], [-0.0, 1.93, 12.75], [-5.78, 3.85, 15.99], [0.0, 1.92, 17.9], [-7.7, 3.85, 19.02], [-5.77, 5.78, 19.02], [-5.77, 3.85, 20.12], [0.02, 1.94, 22.05], [1.93, 3.85, 6.71], [0.0, 5.78, 8.63], [0.0, 3.85, 9.75], [1.93, 5.78, 9.75], [1.93, 3.85, 10.86], [-0.0, 5.78, 12.75], [1.93, 3.85, 15.99], [0.0, 5.78, 17.89], [0.0, 3.85, 19.01], [1.93, 5.78, 19.01], [-5.78, 7.71, 20.12], [0.0, 5.79, 22.04], [1.93, 7.7, 6.71], [0.0, 9.63, 8.63], [0.0, 7.7, 9.75], [-1.93, 1.92, 9.75], [1.93, 7.71, 10.86], [-0.0, 9.63, 12.75], [1.93, 7.71, 15.99], [-3.85, 1.93, 17.9], [0.0, 7.7, 19.01], [-1.92, 1.92, 19.02], [1.93, 7.71, 20.12], [-0.01, 9.62, 22.05], [-2.1, 7.08, 43.59], [-1.11, 4.11, 43.58], [2.97, 7.11, 43.69], [-6.15, 4.07, 43.68], [-4.04, 3.12, 43.62], [0.75, 8.14, 43.61], [-5.01, 6.2, 43.61], [1.81, 5.03, 43.62], [-1.91, 2.05, 43.65], [-1.28, 9.13, 43.65], [-3.98, 8.23, 43.65], [0.78, 2.95, 43.65], [-3.04, 5.12, 43.53], [-0.17, 6.07, 43.53], [-3.02, 9.85, 43.39], [-0.18, 1.33, 43.39], [0.03, 6.14, 41.69], [-3.24, 5.06, 41.69], [-0.16, 1.26, 41.56], [-3.05, 9.93, 41.55], [1.64, 5.16, 41.55], [-4.85, 6.04, 41.55], [-3.93, 3.3, 41.55], [0.72, 7.9, 41.55], [-4.21, 8.03, 41.55], [0.99, 3.16, 41.55], [-0.99, 9.1, 41.55], [-2.22, 2.09, 41.55], [-2.03, 6.88, 41.51], [-1.18, 4.32, 41.51], [2.74, 7.04, 41.4], [-5.96, 4.15, 41.4], [-0.15, 1.21, 39.59], [-3.07, 9.98, 39.59], [-2.87, 5.18, 39.59], [-0.34, 6.02, 39.59], [1.9, 4.99, 39.55], [-5.11, 6.2, 39.55], [0.83, 8.18, 39.55], [-4.04, 3.01, 39.55], [-3.9, 7.91, 39.53], [0.7, 3.28, 39.53], [-2.05, 2.37, 39.53], [-1.15, 8.83, 39.53], [2.76, 7.05, 39.45], [-5.96, 4.15, 39.45], [-1.06, 3.97, 39.41], [-2.15, 7.23, 39.41], [-5.75, 4.22, 37.6], [2.54, 6.98, 37.59], [-2.08, 7.02, 37.56], [-1.13, 4.18, 37.56], [-4.15, 3.23, 37.48], [0.94, 7.97, 37.48], [1.86, 5.23, 37.48], [-5.06, 5.97, 37.47], [-2.26, 2.27, 37.46], [-0.95, 8.93, 37.46], [0.92, 3.34, 37.47], [-4.12, 7.86, 37.47], [-0.11, 1.1, 37.42], [-3.1, 10.1, 37.42], [-2.99, 5.13, 37.37], [-0.22, 6.06, 37.37], [-2.07, 6.98, 35.56], [-1.14, 4.21, 35.56], [2.9, 7.09, 35.51], [-6.11, 4.11, 35.51], [-3.87, 3.08, 35.47], [0.66, 8.12, 35.47], [-4.94, 6.26, 35.47], [1.73, 4.94, 35.47], [-1.98, 2.14, 35.46], [-1.23, 9.06, 35.46], [-3.97, 8.14, 35.46], [0.77, 3.06, 35.45], [-3.02, 5.12, 35.37], [-0.18, 6.08, 35.38], [-2.99, 9.74, 35.34], [-0.22, 1.45, 35.34], [0.03, 6.15, 33.52], [-3.24, 5.05, 33.52], [-0.16, 1.24, 33.48], [-3.05, 9.96, 33.48], [1.63, 5.16, 33.4], [-4.84, 6.04, 33.4], [-3.92, 3.3, 33.4], [0.72, 7.9, 33.4], [-4.19, 8.05, 33.39], [0.98, 3.15, 33.39], [-1.01, 9.12, 33.39], [-2.2, 2.08, 33.39], [-2.04, 6.88, 33.34], [-1.17, 4.32, 33.34], [2.79, 7.06, 33.3], [-6.0, 4.14, 33.3], [-0.14, 1.2, 31.49], [-3.07, 9.99, 31.49], [-2.88, 5.17, 31.44], [-0.33, 6.03, 31.44], [1.91, 5.0, 31.39], [-5.12, 6.19, 31.39], [0.84, 8.18, 31.39], [-4.05, 3.01, 31.39], [-3.9, 7.92, 31.38], [0.7, 3.28, 31.38], [-2.05, 2.36, 31.38], [-1.16, 8.84, 31.38], [2.76, 7.05, 31.3], [-5.96, 4.15, 31.3], [-1.06, 3.97, 31.26], [-2.15, 7.23, 31.26], [-5.76, 4.21, 29.44], [2.55, 6.99, 29.44], [-2.06, 7.02, 29.41], [-1.14, 4.18, 29.41], [-4.15, 3.22, 29.32], [0.95, 7.98, 29.32], [1.86, 5.23, 29.34], [-5.07, 5.97, 29.34], [-2.28, 2.27, 29.29], [-0.92, 8.92, 29.3], [0.92, 3.3, 29.32], [-4.14, 7.89, 29.32], [-0.1, 1.09, 29.28], [-3.11, 10.11, 29.28], [-3.01, 5.14, 29.26], [-0.2, 6.05, 29.25], [-2.03, 7.01, 27.46], [-1.16, 4.18, 27.45], [2.89, 7.12, 27.35], [-6.1, 4.08, 27.36], [-3.9, 3.06, 27.25], [0.69, 8.13, 27.24], [-4.93, 6.3, 27.34], [1.71, 4.91, 27.34], [-1.98, 2.17, 27.28], [-1.23, 9.02, 27.29], [-3.99, 8.16, 27.34], [0.77, 3.05, 27.33], [-3.05, 5.18, 27.3], [-0.15, 6.01, 27.28], [-2.98, 9.74, 27.17], [-0.23, 1.46, 27.17], [-0.05, 6.0, 25.44], [-3.16, 5.2, 25.46], [-0.1, 1.24, 25.34], [-3.09, 9.94, 25.34], [1.58, 5.06, 25.24], [-4.79, 6.15, 25.28], [-3.87, 3.47, 25.21], [0.65, 7.74, 25.21], [-4.28, 8.1, 25.27], [1.07, 3.1, 25.26], [-1.12, 8.69, 25.21], [-2.11, 2.5, 25.21], [-1.97, 6.84, 25.18], [-1.26, 4.36, 25.18], [2.67, 7.09, 25.27], [-5.88, 4.1, 25.29]], "relaxed_positions_A": [[-1.93, 3.85, 6.71], [-3.85, 5.78, 8.63], [-3.85, 3.85, 9.75], [-1.93, 5.78, 9.75], [-1.93, 3.85, 10.86], [-3.85, 5.78, 12.75], [-1.93, 3.85, 15.99], [-3.85, 5.78, 17.89], [-3.85, 3.85, 18.94], [-1.92, 5.78, 18.95], [-1.92, 3.85, 20.0], [-3.81, 5.74, 21.89], [-1.93, 7.7, 6.71], [-3.85, 9.63, 8.63], [-3.85, 7.7, 9.75], [-1.93, 9.63, 9.75], [-1.93, 7.71, 10.86], [-3.85, 9.63, 12.75], [-1.93, 7.71, 15.99], [-3.85, 9.63, 17.89], [-3.85, 7.7, 18.95], [-1.92, 9.63, 18.94], [-1.92, 7.7, 20.0], [-3.87, 9.62, 21.9], [-5.78, 3.85, 6.71], [0.0, 1.92, 8.63], [-3.85, 11.56, 9.75], [-5.78, 5.78, 9.75], [-5.78, 3.85, 10.86], [0.0, 1.93, 12.75], [-5.78, 3.85, 15.99], [0.01, 1.92, 17.89], [-7.7, 3.85, 18.95], [-5.77, 5.78, 18.95], [-5.77, 3.85, 20.01], [0.02, 1.94, 21.9], [1.93, 3.85, 6.71], [0.0, 5.78, 8.63], [0.0, 3.85, 9.75], [1.93, 5.78, 9.75], [1.93, 3.85, 10.86], [0.0, 5.78, 12.75], [1.93, 3.85, 15.99], [0.0, 5.78, 17.88], [0.01, 3.85, 18.95], [1.93, 5.78, 18.95], [-5.78, 7.71, 20.0], [0.0, 5.79, 21.89], [1.93, 7.7, 6.71], [0.0, 9.63, 8.63], [0.0, 7.7, 9.75], [-1.93, 1.92, 9.75], [1.93, 7.71, 10.86], [0.0, 9.63, 12.75], [1.93, 7.71, 15.99], [-3.85, 1.92, 17.89], [0.0, 7.7, 18.94], [-1.92, 1.92, 18.95], [1.93, 7.7, 20.01], [-0.0, 9.62, 21.9], [-2.1, 7.09, 43.58], [-1.12, 4.11, 43.58], [2.96, 7.11, 43.68], [-6.16, 4.07, 43.68], [-4.04, 3.12, 43.61], [0.75, 8.14, 43.61], [-5.01, 6.2, 43.61], [1.81, 5.03, 43.61], [-1.92, 2.05, 43.65], [-1.29, 9.13, 43.64], [-3.99, 8.23, 43.64], [0.78, 2.95, 43.65], [-3.04, 5.12, 43.52], [-0.17, 6.07, 43.52], [-3.03, 9.85, 43.39], [-0.18, 1.33, 43.39], [0.03, 6.14, 41.69], [-3.24, 5.06, 41.69], [-0.16, 1.26, 41.56], [-3.06, 9.93, 41.55], [1.64, 5.16, 41.55], [-4.85, 6.05, 41.55], [-3.94, 3.3, 41.55], [0.72, 7.9, 41.55], [-4.21, 8.03, 41.54], [0.99, 3.16, 41.55], [-0.99, 9.1, 41.54], [-2.23, 2.09, 41.55], [-2.03, 6.88, 41.5], [-1.18, 4.32, 41.5], [2.74, 7.04, 41.39], [-5.96, 4.15, 41.39], [-0.15, 1.21, 39.59], [-3.07, 9.98, 39.59], [-2.87, 5.18, 39.58], [-0.34, 6.02, 39.58], [1.89, 4.99, 39.54], [-5.11, 6.2, 39.54], [0.83, 8.18, 39.54], [-4.05, 3.01, 39.54], [-3.91, 7.91, 39.52], [0.69, 3.28, 39.52], [-2.06, 2.37, 39.52], [-1.16, 8.83, 39.52], [2.75, 7.05, 39.45], [-5.97, 4.15, 39.45], [-1.06, 3.97, 39.41], [-2.15, 7.23, 39.41], [-5.75, 4.22, 37.59], [2.54, 6.98, 37.59], [-2.08, 7.02, 37.55], [-1.13, 4.18, 37.55], [-4.15, 3.23, 37.47], [0.93, 7.97, 37.47], [1.85, 5.23, 37.47], [-5.07, 5.97, 37.47], [-2.27, 2.27, 37.46], [-0.95, 8.93, 37.46], [0.91, 3.34, 37.46], [-4.13, 7.86, 37.46], [-0.11, 1.1, 37.42], [-3.1, 10.1, 37.42], [-2.99, 5.13, 37.37], [-0.22, 6.07, 37.37], [-2.07, 6.98, 35.56], [-1.14, 4.21, 35.56], [2.89, 7.09, 35.51], [-6.11, 4.11, 35.51], [-3.87, 3.08, 35.46], [0.65, 8.12, 35.47], [-4.94, 6.26, 35.47], [1.72, 4.94, 35.47], [-1.98, 2.14, 35.45], [-1.23, 9.06, 35.45], [-3.97, 8.14, 35.45], [0.76, 3.06, 35.45], [-3.02, 5.12, 35.37], [-0.19, 6.08, 35.37], [-2.99, 9.75, 35.33], [-0.22, 1.45, 35.33], [0.02, 6.15, 33.52], [-3.24, 5.06, 33.51], [-0.16, 1.24, 33.48], [-3.06, 9.96, 33.48], [1.63, 5.16, 33.4], [-4.84, 6.04, 33.4], [-3.92, 3.3, 33.4], [0.71, 7.9, 33.4], [-4.19, 8.05, 33.38], [0.98, 3.15, 33.38], [-1.01, 9.12, 33.39], [-2.2, 2.08, 33.39], [-2.04, 6.88, 33.34], [-1.17, 4.32, 33.34], [2.78, 7.06, 33.29], [-6.0, 4.14, 33.29], [-0.15, 1.2, 31.48], [-3.07, 9.99, 31.48], [-2.88, 5.17, 31.43], [-0.33, 6.03, 31.43], [1.91, 5.01, 31.39], [-5.13, 6.2, 31.39], [0.84, 8.18, 31.39], [-4.06, 3.01, 31.39], [-3.9, 7.92, 31.38], [0.69, 3.28, 31.38], [-2.05, 2.36, 31.38], [-1.16, 8.84, 31.38], [2.75, 7.05, 31.3], [-5.97, 4.15, 31.3], [-1.06, 3.97, 31.26], [-2.15, 7.23, 31.26], [-5.76, 4.21, 29.44], [2.55, 6.99, 29.43], [-2.07, 7.02, 29.41], [-1.14, 4.18, 29.41], [-4.16, 3.22, 29.31], [0.95, 7.98, 29.31], [1.85, 5.24, 29.33], [-5.07, 5.97, 29.33], [-2.28, 2.28, 29.29], [-0.92, 8.92, 29.29], [0.92, 3.31, 29.31], [-4.14, 7.89, 29.32], [-0.1, 1.09, 29.26], [-3.12, 10.11, 29.26], [-3.02, 5.14, 29.26], [-0.19, 6.06, 29.26], [-2.04, 7.02, 27.46], [-1.16, 4.18, 27.45], [2.88, 7.12, 27.34], [-6.09, 4.08, 27.34], [-3.91, 3.07, 27.23], [0.69, 8.12, 27.23], [-4.93, 6.3, 27.33], [1.71, 4.91, 27.32], [-1.98, 2.18, 27.26], [-1.24, 9.02, 27.27], [-4.0, 8.16, 27.32], [0.77, 3.05, 27.31], [-3.04, 5.19, 27.27], [-0.16, 6.02, 27.26], [-2.98, 9.74, 27.16], [-0.23, 1.45, 27.16], [-0.06, 6.01, 25.41], [-3.16, 5.21, 25.44], [-0.11, 1.25, 25.32], [-3.09, 9.94, 25.32], [1.56, 5.05, 25.2], [-4.79, 6.15, 25.24], [-3.86, 3.47, 25.18], [0.64, 7.74, 25.16], [-4.28, 8.1, 25.24], [1.07, 3.1, 25.24], [-1.13, 8.71, 25.19], [-2.11, 2.5, 25.19], [-1.97, 6.84, 25.11], [-1.26, 4.37, 25.12], [2.67, 7.1, 25.25], [-5.88, 4.1, 25.27]], "largest_force_eV_per_A": 0.063}, "notes_on_the_results": {"warnings": ["In the slab of TmOI, the elements' potentials have shifted from the bulk's by amounts that differ by 0.31 eV, and their mean places its edges."]}, "run_times": ["structure search with the learned potential PET-MAD and D3 (220 atoms): 399 s on 16 vCPUs (AMD EPYC).", "r²SCAN+rVV10 potentials and edges of a bulk crystal in our DFT code, 2 runs (6 to 32 atoms): 6 to 9 s each on 16 vCPUs (AMD EPYC).", "HSE06 band edges of a bulk crystal in our DFT code (6 atoms): 29 s on 16 vCPUs (AMD EPYC).", "HSE06 band edges of a bulk crystal in our DFT code (32 atoms): 17 s on 60 vCPUs (AMD EPYC).", "r²SCAN+rVV10 relaxation of a slab in our DFT code, 3 runs (60 to 220 atoms): 37 to 361 s each on 16 vCPUs (AMD EPYC, Intel Xeon).", "r²SCAN+rVV10 single point of a slab in our DFT code, 3 runs (60 to 220 atoms): 29 to 665 s each on 16 vCPUs (AMD EPYC, Intel Xeon)."]}